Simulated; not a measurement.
{"property": "the binding of an adsorbed atom to a step, and its effect on the step's energy", "crystal": "NiAl, in the B2 structure", "terrace": "(110)", "step": "the step along [1-11]", "guest": "F", "series": ["Adsorbed atoms at the step along [1-11] on NiAl(110), by the guest", "F adsorbed at steps, by the surface and its step"], "method": "Plane-wave PAW DFT in VASP 6.6.1, in r²SCAN+rVV10, PBEsol and RPBE, with the datasets F, Al and Ni (made for PBE), a cutoff of 400 eV and 0.3 eV of first-order Methfessel–Paxton smearing, from which the energies are extrapolated to none. In rVV10, b is 11.95. PBEsol relaxed the atoms, keeping their symmetry, until no force passed 0.020 eV/Å, with rough real-space projectors and 8 k-points in the whole zone. Each method's energy is a single point on that structure, stretched to the method's own bulk lattice, on 16 k-points in PBEsol and as dense a mesh in the others. The runs have no spin. There is no spin–orbit, zero-point or thermal term. No reconstruction was tried, though some real faces and edges have one. The slab is a (5 4 -1) vicinal face of 92 atoms, about 5 layers thick with its lowest 44 atoms held, whose terraces are 10.5 Å wide. It has one guest in each 9.9 Å along the steps. All sites share that cell and k-mesh, and the single points have a dipole correction.", "definitions": "The guest was relaxed from 7 hollow, bridge and top sites in the terrace's middle, and from 20 at the step: the hollows beside its edge or its foot, which is the lower terrace's first bare row, and the edge's bridges and tops, with the bridges between edge and foot. Of those starts, 9 were stopped after at most 15 steps, while still moving and over 0.5 eV above the lowest at the same place. Starts that ended alike are listed once, and one that slid to a repeat of a terrace's site nearer to a step is left out, though it can lie lower. Up to three sites at each place, within 0.15 eV of its lowest, then had each method's single point. No vibrations were calculated, so some sites may be saddles. Sites under the surface, at kinks or in place of a host's atom weren't tried, and may lie lower. The binding is the lowest energy in the terrace's middle less the lowest at the step, so a positive one means that the guest gathers at steps. The ratio of occupancies is the Boltzmann factor of that alone, for dilute guests in equilibrium. The change in the step's energy is for moving one guest from the terraces to each 9.9 Å of step. Distances are PBEsol's, with the edge and the terrace's plane taken at the unrelaxed sites, and neighbours' coordinates are along the step, across it towards the lower terrace, and up from the terrace. A change in the work function is from the clean slab's, is converged only to about 0.04 eV, and is left out where a run's density hadn't settled enough for that.", "known_errors": "This method missed our check against 30 observations of whether a guest gathers at steps, which asked it to beat always guessing steps. The sign of r²SCAN+rVV10's binding was right in 27 of the 29 that it was run on, and PBEsol's and RPBE's in 28 of 30, exactly as many as by that guess. Every wrong sign was that of a binding within about 0.06 eV of zero, and r²SCAN+rVV10's for Fe in Pt compared unlike magnetic states. The test is weak: only two of the observed guests stay on terraces, several were seen as rows and not as single atoms, and it doesn't test the binding's size. Those counts are for our usual k-mesh. On a denser one, r²SCAN+rVV10's binding of S on Cu(100) goes from just under zero to 0.02 eV, which makes that sign wrong too. The cell's size is the largest numerical error that we found. In PBEsol tests of guests on Cu, Mo and Ru, terraces about 1.5 times as wide moved the binding by 0.01 to 0.12 eV, which is 5 to 40% of those over 0.1 eV. From five to seven layers, that of Cu in Mo ranged from 0.30 to 0.35 eV. From five to eight, that of In in Cu fell from 0.13 to 0.09 eV, though on a denser k-mesh only from 0.11 to 0.10. Denser meshes moved four guests' bindings by at most 0.02 eV (17%), but that of S on a thinner slab of Cu(100) from 0.03 to 0.06 eV. For 40 guests on Cu and Ag that we chose for their sensitivity to the mesh, one 1.4 times as dense each way as our usual one moved the bindings by a median of 0.03 eV and by at most 0.05 eV, and those over 0.1 eV by 4 to 30%. On Al, a mesh 1.7 times as dense each way as our usual one moved them by up to 0.05 eV, which took that of Ag from 0.25 to 0.20 eV (20%). Relaxing in each method moved those of In and O on Cu, which have no spin, by under 0.01 eV (5%). In r²SCAN+rVV10 it lowered that of Mo in Cu, whose moment differs between methods, by 0.03 eV (19%). Randomly moved starts found no lower site in four cases.", "binding_to_the_step_eV": {"r²SCAN+rVV10": 0.66, "PBEsol": 0.57, "RPBE": 0.56}, "agreement": "The methods agree on its sign, and their range is 16% of their mean.", "lowest_at_the_step": {"r²SCAN+rVV10": "site 3", "PBEsol": "site 3", "RPBE": "site 3"}, "check_of_the_k_mesh": "On the relaxations' mesh, which is about 1.5 times as coarse each way, PBEsol's binding changes by +8 meV (1%), and its energies relative to the terrace by up to 8 meV. The values' own mesh usually errs by much less.", "log10_of_the_ratio_of_the_best_step_site's_occupancy_to_the_best_terrace_site's": {"25 °C": {"r²SCAN+rVV10": 11.2, "PBEsol": 9.7, "RPBE": 9.5}, "200 °C": {"r²SCAN+rVV10": 7.1, "PBEsol": 6.1, "RPBE": 6.0}, "400 °C": {"r²SCAN+rVV10": 5.0, "PBEsol": 4.3, "RPBE": 4.2}}, "change_in_the_step's_energy_at_this_coverage_meV_per_ang": {"r²SCAN+rVV10": -67, "PBEsol": -58, "RPBE": -56}, "clean_step_energy_from_thicker_slabs_meV_per_ang": {"r²SCAN+rVV10": 151, "PBEsol": 139, "RPBE": 115}, "sites": [{"site": 1, "place": "on the terrace", "nearest_atoms": "2 Al of the terrace at 1.90 to 1.95 Å", "above_the_terrace's_plane_ang": 1.54, "energy_relative_to_the_lowest_on_the_terrace_eV": {"r²SCAN+rVV10": 0.0, "PBEsol": 0.0, "RPBE": 0.08}, "neighbours_from_the_guest_ang": ["Al 0.82 -1.08 -1.33", "Al -0.78 1.18 -1.33", "Ni -1.74 -1.11 -1.73", "Ni 1.75 1.25 -1.74"]}, {"site": 2, "place": "on the terrace", "nearest_atoms": "1 Al of the terrace at 1.69 Å", "above_the_terrace's_plane_ang": 2.1, "energy_relative_to_the_lowest_on_the_terrace_eV": {"r²SCAN+rVV10": 0.08, "PBEsol": 0.1, "RPBE": 0.0}}, {"site": 3, "place": "at the step", "nearest_atoms": "1 Al of the edge at 1.73 Å", "beyond_the_edge_ang": 0.62, "above_the_edge_ang": 1.23, "energy_relative_to_the_lowest_on_the_terrace_eV": {"r²SCAN+rVV10": -0.66, "PBEsol": -0.57, "RPBE": -0.56}, "neighbours_from_the_guest_ang": ["Al -1.07 -0.66 -1.18", "Ni 1.60 -0.82 -1.37", "Al 0.68 0.60 -3.16"]}, {"site": 4, "place": "at the step", "nearest_atoms": "1 Al of the edge at 1.73 Å", "beyond_the_edge_ang": 0.59, "above_the_edge_ang": 1.23, "energy_above_this_place's_lowest_in_the_relaxations_eV": {"PBEsol": 0.2}}], "clean_slab_in_PBEsol": {"work_function_eV": 4.71}, "bulk_lattices_ang": {"r²SCAN+rVV10": {"a": 2.857}, "PBEsol": {"a": 2.863}, "RPBE": {"a": 2.916}}, "run_times": ["r²SCAN+rVV10 fit of a bulk lattice, in VASP (2 atoms): 167 s on 16 vCPUs (AMD EPYC).", "PBEsol fit of a bulk lattice, in VASP (2 atoms): 41 s on 16 vCPUs (AMD EPYC).", "RPBE fit of a bulk lattice, in VASP (2 atoms): 41 s on 16 vCPUs (AMD EPYC).", "PBEsol relaxation of a slab, in VASP, 19 runs (46 to 93 atoms): 521 to 2,689 s each on 32 vCPUs (AMD EPYC, Intel Xeon).", "PBEsol relaxation of a slab, in VASP, which ended unfinished, 28 runs (93 atoms): 1,096 to 5,026 s each on 32 vCPUs (AMD EPYC, Intel Xeon).", "PBEsol single point of a slab, in VASP, 5 runs (92 to 93 atoms): 594 to 952 s each on 32 vCPUs (AMD EPYC, Intel Xeon).", "r²SCAN+rVV10 single point of a slab, in VASP, 3 runs (93 atoms): 1,218 to 1,496 s each on 32 vCPUs (AMD EPYC, Intel Xeon).", "RPBE single point of a slab, in VASP, 3 runs (93 atoms): 677 to 1,113 s each on 32 vCPUs (AMD EPYC, Intel Xeon)."]}